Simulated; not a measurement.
{"material": "Pa-3 CoS₂(100) on P4₁2₁2 MgAs₄(101)", "family": "metals on semiconductors and insulators", "design": {"substrate": "MgAs4", "film": "CoS2", "fit": 1}, "method": "One abrupt interface between two stoichiometric slabs in vacuum, at 0 K, with the film strained to the substrate. Indices are on the axes of each space group's standard setting. Each crystal was relaxed beforehand in r²SCAN+rVV10 in VASP. The learned potential PET-MAD ranked its faces and endings, and with D3 chose the arrangement, and but for magnetic metals and some other magnets set the film's thinning and inner displacements and each slab's far face, which DFT holds as they are. r²SCAN+rVV10 in our DFT code (PAW, 480 eV, dipole correction) relaxed up to 6 Å on each side of the interface, and the same atoms of each slab alone, for up to three pairs of endings. The values are those of the pair with the highest work of separation less the cost of its two cuts, which is the potential's less what the bare slabs gain in DFT. Band edges are those of the unstrained bulk crystals in HSE06, plus any spin–orbit shift from r²SCAN in VASP, lined up by the atoms' potentials in each slab's middle, and followed to the interface along any field there.", "check_against_measurements": {"summary": "The barriers were compared with published measurements on 249 pairs, whatever face was measured and with a pair's two barriers related by its measured gap, and were 0.45 eV off for electrons and 0.53 for holes (root mean square), with the largest misses on wide gaps. Their differences between two substrates under one metal beat predicting none, though for electrons only narrowly without the gaps of over 5 eV, but those between two metals on one substrate didn't: they were 0.44 eV off against 0.38, though 70% of those measured at 0.2 eV or more had the right sign. The works were compared with those of 62 pairs, mostly from liquid drops on ceramics or glass and then raised by 28% (the median by which the solid metals' calculated surface energies exceed their liquids' measured surface tensions), and were 0.76 J/m² too high on average, most of all on nitrides, SiC and diamond, and their differences were worse than predicting none (1.04 against 0.54 J/m²). The dipole is unchecked. Where two metals' barriers were calculated to differ by 0.65 eV or more, the measured difference was typically a third of that, so a ranking of metals is the calculation's, and may not hold in real contacts. The 25 electron barriers that were calculated at 0.6 eV or less, with 1.5 eV or more for holes, were 0.5 eV too low on average. About a fifth of the library was added after this comparison: most of its magnets, ordered alloys and semimetals, every crystal of over 24 atoms, and those with Pr, Nd or a noble gas. Eleven electron barriers with those metals, seven of them Cr's, were then 0.77 eV off, or 0.43 without Cr on BN, which was 2.2 eV too low. Three more were stopped unfinished.", "properties": {"electron barrier": {"bar": "missed, with an error in a change of substrate of 0.63 eV, against a bar of 0.40 and 1.31 for predicting no change", "least_change_taken_as_resolved": "0.65 eV"}, "hole barrier": {"bar": "missed, with an error in a change of substrate of 0.80 eV, against a bar of 0.40 and 1.71 for predicting no change", "least_change_taken_as_resolved": "0.8 eV"}}, "failed": {"a barrier's change between two metals on one substrate": "an error of 0.44 eV, against a bar of 0.40 and 0.38 for predicting no change", "work of separation": "an error in a change of 1.04 J/m², against a bar of 0.45 and 0.54 for predicting no change"}}, "known_limit": "Against measurements of liquid metals on crystals with a gap, this method's works of separation did worse than predicting no change. They are those of ideal, clean faces, and can be many times the measured ones, above all on diamond, SiC and nitrides.", "warnings": ["r²SCAN often makes a magnetic metal's moments too large, as it may CoS₂'s.", "Nothing tests how far the two crystals would react in time, or whether this interface could be grown. Other faces, endings or oxygen contents can give very different values."], "caution": "Some of these results are doubtful; see the notes after them.", "substrate": {"formula": "MgAs4", "space_group": "P4_12_12", "lattice_lengths_A": [5.401, 5.401, 15.846], "face": "(101)", "cells_in_the_ending": 1, "outer_planes_before_relaxing": "Mg, As at 0.4 Å, Mg at 1.3 Å, As at 1.6 Å (the cut goes through a plane of MgAs₂, and leaves it partly filled, with As)", "on_the_relaxed_bare_face": "each element's outermost atom lies at a depth of 0.0 Å for As and 0.8 Å for Mg", "hse06_gap_eV": 1.4, "r2scan_rvv10_gap_without_spin_orbit_coupling_eV": 1.08, "spin_orbit_coupling_included": true, "bare_ionisation_energy_eV": 5.19, "bare_electron_affinity_eV": 3.78}, "film": {"formula": "CoS2", "space_group": "Pa-3", "lattice_lengths_A": [5.504, 5.504, 5.504], "face": "(100)", "cells_in_the_ending": 1, "outer_planes_before_relaxing": "S₂, Co₂ at 0.6 Å, S₂ at 1.2 Å, S₂ at 2.8 Å", "on_the_relaxed_bare_face": "each element's outermost atom lies at a depth of 0.0 Å for S and 0.7 Å for Co", "note": "The lattice lengths are the unstrained crystal's, and the bare levels the strained film's.", "bare_work_function_eV": 4.78}, "fit": "3 cells of CoS₂(100) on 1 of MgAs₄(101), with [010] along [010], in 90.4 Å² and 190 atoms; the film is strained by +1.4% and −1.9% in the plane and +0.3% along its normal", "values": {"electron_barrier_eV": 0.98, "hole_barrier_eV": 0.42, "work_of_separation_J_per_m2": 0.52, "shortest_distance_across_A": 2.39, "interface_dipole_eV": 0.02}, "standard_errors": {"work_of_separation_J_per_m2": 0.01, "electron_barrier_eV": 0.05, "hole_barrier_eV": 0.05, "interface_dipole_eV": 0.2, "shortest_distance_across_A": 0.05}, "definitions": {"electron_barrier_eV": "The substrate's conduction edge less the Fermi level.", "hole_barrier_eV": "The Fermi level less the substrate's valence edge.", "work_of_separation_J_per_m2": "The energy to part the interface into two relaxed slabs, with the film still strained.", "shortest_distance_across_A": "The shortest distance between an atom of the substrate and one of the film.", "interface_dipole_eV": "How far joining raises the film's levels against the substrate's, from where a common vacuum level puts them.", "standard_errors": "Rough allowances for tied endings, a field in a slab, charge in r²SCAN's bands or a semimetal's gap on the k-mesh. They aren't statistical, and leave out the method's own error."}, "search": ["the learned potential PET-MAD, with D3's dispersion, relaxed 48 placings of 3 pairs of endings, and has a work of separation of 0.56 J/m² for this one", "MgAs₄ ends, before relaxing and in one cell of its face, in Mg, As at 0.4 Å, Mg at 1.3 Å, As at 1.6 Å (the cut goes through a plane of MgAs₂, and leaves it partly filled, with As)", "CoS₂ ends, before relaxing and in one cell of its face, in S₂, Co₂ at 0.6 Å, S₂ at 1.2 Å, S₂ at 2.8 Å", "the potential has no spin, and was given Ni in place of Co", "in the search, magnetic CoS₂ kept its bulk's structure throughout"], "other_endings": ["in the same DFT with MgAs₄ ending in As, Mg at 0.9 Å, MgAs at 1.3 Å, As₂ at 1.7 Å (the cut goes through a plane of MgAs₂, and leaves it partly filled, with As), which ranks 0.04 J/m² behind: electron barrier 0.92 eV, hole barrier 0.49 eV, dipole +0.43 eV and work of separation 0.54 J/m², with a bare ionisation energy of 4.84 eV for MgAs₄ and S–Mg nearest across (its joined cell's furthest atom, of As, moved 1.42 Å; less sure, for a rearranged joined cell and a rearranged bare slab)", "in the same DFT with MgAs₄ ending in Mg, As₂ at 1.0 Å, MgAs₂ at 1.4 Å, As₂ at 2.3 Å, which ranks 0.06 J/m² behind: electron barrier 0.89 eV, hole barrier 0.51 eV, dipole +0.26 eV and work of separation 0.50 J/m², with a bare ionisation energy of 5.04 eV for MgAs₄ and Co–As nearest across (its joined cell's furthest atom, of Mg, moved 0.80 Å; less sure, for moments that reversed or collapsed)", "another pair of endings ties with the first, in this ranking or in the potential's alone, so its values could have come first"], "bonding": "shortest distance across 2.39 Å (Co–As, the film's atom first); contacts within 1.17 times their covalent radii and 0.7 Å of both atoms' shortest: Co–As 1.1 per nm² at 2.39 Å, Co–Mg 1.1 per nm² at 2.63 Å, S–Mg 1.1 per nm² at 2.81 Å", "magnetism": ["bulk CoS₂ is ferromagnetic, with 1.0 µB on Co and 1.0 µB for each formula unit, which came lowest from 6 collinear starts in VASP's r²SCAN before it was relaxed, by 59 meV for each magnetic atom; longer and non-collinear orders weren't tried, and the real crystal's may differ", "in our DFT code's spheres, which differ from VASP's, its magnetic atoms nearest the interface have 0.2 to 1.2 µB on Co, against 1.0 µB on Co at the bare face; inside the slab they have 1.0 µB on Co", "with spins started as in the bulk, the joined cell has 28.1 µB, and its parts 30.0"], "moments_of_the_structures_atoms_bohr_magnetons": [-0.0, -0.0, -0.0, -0.0, -0.0, -0.0, -0.0, -0.0, -0.0, -0.0, 0.0, 0.03, 0.01, 0.0, -0.0, 0.0, -0.0, -0.0, -0.0, 0.0, 0.0, 0.0, -0.0, -0.0, -0.0, -0.0, 0.0, -0.0, -0.0, -0.0, -0.0, 0.0, 0.0, 0.0, -0.0, -0.0, 0.0, -0.0, 0.0, 0.0, 0.0, -0.0, 0.0, 0.0, -0.0, -0.0, 0.0, -0.0, 0.0, -0.0, -0.0, 0.0, -0.0, -0.0, -0.0, -0.0, 0.0, 0.0, -0.0, 0.0, -0.0, 0.0, -0.0, -0.0, -0.0, -0.0, 0.0, -0.0, 0.0, 0.0, -0.0, -0.0, -0.0, 0.0, -0.0, 0.0, -0.0, -0.0, -0.0, -0.0, 0.0, -0.0, -0.0, -0.0, 0.0, -0.0, 0.0, 0.01, 0.02, 0.0, 0.0, -0.0, -0.01, 0.0, -0.01, -0.01, 0.0, -0.0, -0.02, -0.01, -0.04, -0.04, 1.1, 1.11, -0.04, -0.04, 0.01, 0.01, 0.96, 0.97, -0.02, -0.02, -0.01, -0.01, 0.98, 1.04, -0.01, -0.01, -0.01, -0.01, 1.07, 0.99, -0.01, 0.01, -0.01, -0.0, -0.26, 0.16, -0.01, -0.03, -0.05, -0.04, 1.11, 1.1, -0.04, -0.04, 0.01, 0.01, 0.94, 0.95, -0.02, -0.02, -0.01, -0.01, 1.04, 1.03, -0.01, -0.01, -0.02, -0.02, 1.0, 1.03, 0.01, 0.0, -0.03, -0.03, 1.19, 1.12, -0.01, -0.05, -0.04, -0.04, 1.1, 1.1, -0.04, -0.04, 0.01, 0.01, 0.97, 0.96, -0.02, -0.02, -0.01, -0.01, 1.03, 1.0, -0.01, -0.01, -0.02, -0.02, 0.96, 1.01, 0.01, -0.05, -0.02, -0.03, 1.01, 1.09, -0.03, -0.03], "structure": {"cell_A": [[5.401, 0.0, 0.0], [0.0, 16.741, 0.0], [0.0, 0.0, 53.76]], "symbols": "Mg As Mg As As As As As As As As As As As As As Mg As As Mg Mg As As Mg As As As As As As As As As As As As Mg As As Mg Mg As As Mg As As As As As As As As As As As As Mg As As Mg Mg As As Mg As As As As As As As As As As As As Mg As As Mg Mg As As Mg As As As As As As As As As As As As As Mg As Mg S S Co Co S S S S Co Co S S S S Co Co S S S S Co Co S S S S Co Co S S S S Co Co S S S S Co Co S S S S Co Co S S S S Co Co S S S S Co Co S S S S Co Co S S S S Co Co S S S S Co Co S S S S Co Co S S S S Co Co S S", "substrate_atoms": 100, "positions_from_the_learned_potential_A": [[4.22, 9.07, 7.43], [2.73, 11.04, 6.7], [3.66, 12.96, 8.27], [1.2, 9.94, 8.16], [4.88, 15.35, 8.57], [3.24, 6.93, 8.6], [3.12, 0.17, 9.19], [5.34, 11.44, 9.59], [1.7, 12.97, 10.1], [2.4, 8.73, 10.0], [5.09, 6.1, 9.97], [4.49, 1.96, 10.13], [2.69, 3.37, 10.51], [0.29, 14.82, 10.79], [0.56, 7.89, 11.35], [2.11, 16.32, 11.35], [4.35, 10.05, 11.65], [3.65, 5.18, 11.78], [2.85, 12.34, 12.12], [1.02, 1.91, 12.15], [3.73, 14.78, 12.9], [0.12, 4.32, 13.05], [0.95, 11.47, 13.28], [1.63, 6.55, 13.45], [4.86, 0.36, 13.7], [3.24, 8.73, 13.7], [3.06, 1.87, 14.32], [5.28, 13.22, 14.59], [1.75, 14.67, 15.04], [2.34, 10.5, 15.08], [5.04, 7.9, 15.11], [4.45, 3.73, 15.15], [2.58, 5.19, 15.61], [0.36, 16.54, 15.88], [0.54, 9.68, 16.49], [2.16, 1.31, 16.49], [4.33, 11.86, 16.75], [3.65, 6.94, 16.91], [2.82, 14.09, 17.14], [1.07, 3.67, 17.28], [3.77, 16.48, 18.02], [0.12, 6.06, 18.16], [0.95, 13.21, 18.39], [1.63, 8.29, 18.56], [4.86, 2.1, 18.81], [3.24, 10.47, 18.81], [3.06, 3.61, 19.43], [5.28, 14.96, 19.7], [1.75, 16.42, 20.15], [2.34, 12.24, 20.19], [5.04, 9.65, 20.23], [4.45, 5.48, 20.27], [2.58, 6.93, 20.72], [0.36, 1.54, 20.99], [0.54, 11.42, 21.6], [2.16, 3.05, 21.6], [4.33, 13.6, 21.86], [3.65, 8.68, 22.03], [2.82, 15.83, 22.26], [1.07, 5.41, 22.4], [3.77, 1.48, 23.14], [0.12, 7.81, 23.27], [0.95, 14.95, 23.5], [1.63, 10.03, 23.67], [4.86, 3.84, 23.93], [3.24, 12.21, 23.93], [3.06, 5.36, 24.54], [5.28, 16.7, 24.81], [1.75, 1.42, 25.26], [2.34, 13.99, 25.31], [5.04, 11.39, 25.34], [4.45, 7.22, 25.38], [2.58, 8.68, 25.83], [0.36, 3.28, 26.1], [0.54, 13.16, 26.72], [2.16, 4.79, 26.72], [4.33, 15.34, 26.97], [3.65, 10.43, 27.14], [2.83, 0.83, 27.34], [1.02, 7.11, 27.54], [3.71, 3.24, 28.28], [0.13, 9.54, 28.36], [0.95, 16.74, 28.59], [1.66, 11.82, 28.77], [4.81, 5.54, 29.11], [3.23, 14.01, 29.0], [2.97, 7.05, 29.63], [5.37, 1.76, 29.91], [1.78, 3.15, 30.32], [2.39, 15.84, 30.37], [5.12, 13.23, 30.29], [4.38, 8.88, 30.4], [2.58, 10.39, 30.9], [0.42, 4.91, 31.28], [0.48, 15.07, 31.68], [2.22, 6.47, 31.86], [3.88, 12.06, 32.03], [0.71, 8.52, 32.52], [0.45, 11.05, 33.08], [1.7, 13.35, 33.16], [0.53, 9.1, 47.06], [2.04, 11.89, 47.06], [2.64, 14.06, 46.45], [5.34, 11.27, 46.45], [4.74, 13.45, 45.84], [3.23, 10.66, 45.84], [0.53, 10.66, 44.3], [2.04, 13.45, 44.3], [2.64, 11.27, 43.69], [5.34, 14.06, 43.69], [4.74, 11.89, 43.08], [3.23, 9.1, 43.08], [0.53, 9.1, 41.54], [2.04, 11.89, 41.54], [2.64, 14.06, 40.93], [5.34, 11.27, 40.93], [4.74, 13.45, 40.32], [3.23, 10.66, 40.32], [0.53, 10.66, 38.78], [2.04, 13.45, 38.78], [2.64, 11.27, 38.17], [5.34, 14.06, 38.17], [4.74, 11.89, 37.56], [3.23, 9.1, 37.56], [0.53, 9.1, 36.02], [2.04, 11.89, 36.02], [2.64, 14.06, 35.41], [5.34, 11.27, 35.41], [4.74, 13.45, 34.8], [3.23, 10.66, 34.8], [0.53, 3.52, 47.06], [2.04, 6.31, 47.06], [2.64, 8.48, 46.45], [5.34, 5.69, 46.45], [4.74, 7.87, 45.84], [3.23, 5.08, 45.84], [0.53, 5.08, 44.3], [2.04, 7.87, 44.3], [2.64, 5.69, 43.69], [5.34, 8.48, 43.69], [4.74, 6.31, 43.08], [3.23, 3.52, 43.08], [0.53, 3.52, 41.54], [2.04, 6.31, 41.54], [2.64, 8.48, 40.93], [5.34, 5.69, 40.93], [4.74, 7.87, 40.32], [3.23, 5.08, 40.32], [0.53, 5.08, 38.78], [2.04, 7.87, 38.78], [2.64, 5.69, 38.17], [5.34, 8.48, 38.17], [4.74, 6.31, 37.56], [3.23, 3.52, 37.56], [0.53, 3.52, 36.02], [2.04, 6.31, 36.02], [2.64, 8.48, 35.41], [5.34, 5.69, 35.41], [4.74, 7.87, 34.8], [3.23, 5.08, 34.8], [0.53, 14.68, 47.06], [2.04, 0.73, 47.06], [2.64, 2.9, 46.45], [5.34, 0.11, 46.45], [4.74, 2.29, 45.84], [3.23, 16.24, 45.84], [0.53, 16.24, 44.3], [2.04, 2.29, 44.3], [2.64, 0.11, 43.69], [5.34, 2.9, 43.69], [4.74, 0.73, 43.08], [3.23, 14.68, 43.08], [0.53, 14.68, 41.54], [2.04, 0.73, 41.54], [2.64, 2.9, 40.93], [5.34, 0.11, 40.93], [4.74, 2.29, 40.32], [3.23, 16.24, 40.32], [0.53, 16.24, 38.78], [2.04, 2.29, 38.78], [2.64, 0.11, 38.17], [5.34, 2.9, 38.17], [4.74, 0.73, 37.56], [3.23, 14.68, 37.56], [0.53, 14.68, 36.02], [2.04, 0.73, 36.02], [2.64, 2.9, 35.41], [5.34, 0.11, 35.41], [4.74, 2.29, 34.8], [3.23, 16.24, 34.8]], "relaxed_positions_A": [[4.22, 9.07, 7.43], [2.73, 11.04, 6.7], [3.66, 12.96, 8.27], [1.2, 9.94, 8.16], [4.88, 15.35, 8.57], [3.24, 6.93, 8.6], [3.12, 0.17, 9.19], [5.34, 11.44, 9.59], [1.7, 12.97, 10.1], [2.4, 8.73, 10.0], [5.09, 6.1, 9.97], [4.49, 1.96, 10.13], [2.69, 3.37, 10.51], [0.29, 14.82, 10.79], [0.56, 7.89, 11.35], [2.11, 16.32, 11.35], [4.35, 10.05, 11.65], [3.65, 5.18, 11.78], [2.85, 12.34, 12.12], [1.02, 1.91, 12.15], [3.73, 14.78, 12.9], [0.12, 4.32, 13.05], [0.95, 11.47, 13.28], [1.63, 6.55, 13.45], [4.86, 0.36, 13.7], [3.24, 8.73, 13.7], [3.06, 1.87, 14.32], [5.28, 13.22, 14.59], [1.75, 14.67, 15.04], [2.34, 10.5, 15.08], [5.04, 7.9, 15.11], [4.45, 3.73, 15.15], [2.58, 5.19, 15.61], [0.36, 16.54, 15.88], [0.54, 9.68, 16.49], [2.16, 1.31, 16.49], [4.33, 11.86, 16.75], [3.65, 6.94, 16.91], [2.82, 14.09, 17.14], [1.07, 3.67, 17.28], [3.77, 16.48, 18.02], [0.12, 6.06, 18.16], [0.95, 13.21, 18.39], [1.63, 8.29, 18.56], [4.86, 2.1, 18.81], [3.24, 10.47, 18.81], [3.06, 3.61, 19.43], [5.28, 14.96, 19.7], [1.75, 16.42, 20.15], [2.34, 12.24, 20.19], [5.04, 9.65, 20.23], [4.45, 5.48, 20.27], [2.58, 6.93, 20.72], [0.36, 1.54, 20.99], [0.54, 11.42, 21.6], [2.16, 3.05, 21.6], [4.33, 13.6, 21.86], [3.65, 8.68, 22.03], [2.82, 15.83, 22.26], [1.07, 5.41, 22.4], [3.77, 1.48, 23.14], [0.12, 7.81, 23.27], [0.95, 14.95, 23.5], [1.63, 10.03, 23.67], [4.86, 3.84, 23.93], [3.24, 12.21, 23.93], [3.06, 5.36, 24.54], [5.28, 16.7, 24.81], [1.75, 1.42, 25.26], [2.34, 13.99, 25.31], [5.04, 11.39, 25.34], [4.45, 7.22, 25.38], [2.58, 8.68, 25.83], [0.36, 3.28, 26.1], [0.54, 13.16, 26.72], [2.16, 4.79, 26.72], [4.33, 15.34, 26.97], [3.65, 10.43, 27.14], [2.85, 0.85, 27.36], [1.02, 7.11, 27.51], [3.76, 3.24, 28.23], [0.14, 9.53, 28.34], [0.99, 16.7, 28.61], [1.66, 11.81, 28.78], [4.83, 5.52, 29.15], [3.23, 14.01, 29.03], [2.98, 7.03, 29.66], [5.34, 1.66, 30.05], [1.65, 3.18, 30.22], [2.4, 15.83, 30.43], [5.14, 13.25, 30.32], [4.38, 8.9, 30.36], [2.57, 10.39, 30.89], [0.36, 4.93, 31.37], [0.47, 15.09, 31.75], [2.23, 6.45, 31.89], [3.89, 12.05, 32.05], [0.74, 8.59, 32.37], [0.42, 11.08, 33.15], [1.8, 13.36, 33.19], [0.53, 9.1, 47.1], [2.04, 11.89, 47.1], [2.64, 14.06, 46.5], [5.34, 11.27, 46.5], [4.74, 13.45, 45.89], [3.23, 10.66, 45.89], [0.53, 10.66, 44.34], [2.04, 13.45, 44.34], [2.64, 11.27, 43.74], [5.34, 14.06, 43.74], [4.74, 11.89, 43.13], [3.23, 9.1, 43.13], [0.53, 9.1, 41.58], [2.04, 11.89, 41.58], [2.64, 14.06, 40.98], [5.34, 11.27, 40.98], [4.74, 13.45, 40.37], [3.23, 10.66, 40.37], [0.54, 10.65, 38.8], [2.03, 13.47, 38.84], [2.62, 11.29, 38.21], [5.35, 14.09, 38.23], [4.72, 11.89, 37.62], [3.25, 9.09, 37.61], [0.54, 9.12, 35.91], [1.99, 11.94, 36.0], [2.65, 14.08, 35.58], [5.25, 11.32, 35.46], [4.62, 13.42, 34.87], [3.24, 10.62, 34.84], [0.53, 3.52, 47.1], [2.04, 6.31, 47.1], [2.64, 8.48, 46.5], [5.34, 5.69, 46.5], [4.74, 7.87, 45.89], [3.23, 5.08, 45.89], [0.53, 5.08, 44.34], [2.04, 7.87, 44.34], [2.64, 5.69, 43.74], [5.34, 8.48, 43.74], [4.74, 6.31, 43.13], [3.23, 3.52, 43.13], [0.53, 3.52, 41.58], [2.04, 6.31, 41.58], [2.64, 8.48, 40.98], [5.34, 5.69, 40.98], [4.74, 7.87, 40.37], [3.23, 5.08, 40.37], [0.54, 5.07, 38.78], [2.03, 7.85, 38.78], [2.63, 5.69, 38.18], [5.34, 8.48, 38.17], [4.73, 6.31, 37.59], [3.25, 3.52, 37.6], [0.55, 3.5, 35.86], [2.04, 6.29, 35.87], [2.68, 8.53, 35.46], [5.31, 5.69, 35.44], [4.75, 7.81, 34.7], [3.27, 4.96, 34.77], [0.53, 14.68, 47.1], [2.04, 0.72, 47.1], [2.64, 2.9, 46.5], [5.34, 0.11, 46.5], [4.74, 2.29, 45.89], [3.23, 16.24, 45.89], [0.53, 16.24, 44.34], [2.04, 2.29, 44.34], [2.64, 0.11, 43.74], [5.34, 2.9, 43.74], [4.74, 0.72, 43.13], [3.23, 14.68, 43.13], [0.53, 14.68, 41.58], [2.04, 0.72, 41.58], [2.64, 2.9, 40.98], [5.34, 0.11, 40.98], [4.74, 2.29, 40.37], [3.23, 16.24, 40.37], [0.54, 16.26, 38.82], [2.03, 2.29, 38.79], [2.63, 0.13, 38.21], [5.34, 2.91, 38.18], [4.73, 0.74, 37.62], [3.25, 14.71, 37.65], [0.56, 14.7, 35.99], [2.03, 0.72, 35.89], [2.69, 2.9, 35.47], [5.3, 0.11, 35.49], [4.72, 2.18, 34.74], [3.24, 16.11, 34.77]], "largest_force_eV_per_A": 0.07}, "notes_on_the_results": {"warnings": ["Alone, the slab of MgAs₄ has states deep in its gap, as a face that isn't fully reconstructed does. Its bare levels, the dipole and the work may therefore be far from a real surface's, and so may the line-up where the crystals hardly bond.", "Of CoS₂'s 30 moments, 2 collapsed in the joined cell. No other order was tried, and the values belong to those states."]}, "run_times": ["structure search with the learned potential PET-MAD and D3 (190 atoms): 453 s on 16 vCPUs (AMD EPYC).", "r²SCAN+rVV10 potentials and edges of a bulk crystal in our DFT code (20 atoms): 9 s on 16 vCPUs (AMD EPYC).", "HSE06 band edges of a bulk crystal in our DFT code (20 atoms): 27 s on 16 vCPUs (AMD EPYC).", "r²SCAN+rVV10 relaxation of a slab in our DFT code, 3 runs (190 atoms): 1,199 to 1,480 s each on 60 vCPUs (AMD EPYC, Intel Xeon).", "r²SCAN+rVV10 single point of a slab in our DFT code, 3 runs (190 atoms): 405 to 766 s each on 60 vCPUs (AMD EPYC, Intel Xeon).", "r²SCAN+rVV10 relaxation of a slab in our DFT code, 4 runs (90 to 100 atoms): 201 to 609 s each on 16 vCPUs (AMD EPYC, Intel Xeon).", "r²SCAN+rVV10 single point of a slab in our DFT code, 4 runs (90 to 100 atoms): 124 to 269 s each on 16 vCPUs (Intel Xeon).", "r²SCAN+rVV10 relaxation of a slab in our DFT code (190 atoms): 7,843 s on 60 vCPUs (Intel Xeon)."]}